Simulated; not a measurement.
{"series": "Thermal ALD from Mo((CH3)3CN)2(N(CH3)2)2 and (CH3)3CNH2", "what_changes": "the film or its face", "about": "These values are gathered from the members' own records, and the series may have further members that aren't given here. A pair of members is compared in the methods that have both. The methods disagree on it if two put it in opposite orders, each by more than any stated margin, and it's otherwise too close to tell if one is within that margin. Signs are counted likewise. A percentage is null where the mean size is within the margin. Agreement between methods doesn't show that they're right.", "quantities": [{"quantity": "the lowest temperature at which one dose of the precursor by itself leaves a C atom a nm² in broken ligands, in K", "methods_and_checks": ["Our own mean-field simulations of thermal ALD on one face of the film, every 25 °C from 50 to 650 °C, with rate constants from plane-wave DFT: rev-vdW-DF2's structures and vibrations, and each functional's single points. Doses are 10 Pa of the precursor for 2 s and 100 Pa of each co-reactant for 10 s. optB88-vdW is close kin to rev-vdW-DF2, and RPBE has no dispersion, which can give a molecule a false barrier to landing. The model has only the film's own surface and buries free carbon only where a quantity says so, so it can miss the decomposition that ends a real window. It assumes that by-products never return, so that an uphill cycle can run, that a dose of Si or B limits itself, and that just one layer of a compound film can react in a cycle, and mixes freely. It also assumes that H and a co-reactant's own species don't crowd the precursor's, though in DFT's layers they do. Many windows rest on that, so a note gives rev-vdW-DF2's value with shared crowding where it differs. Each cycle has its own list of steps, whose choice can change a carbon-bearing precursor's growth hundreds of times, and decide whether there is any. A full layer can jam, since a step's products need their whole size in it, which can give a false lack of growth. Growth can be very sensitive to those sizes: making one residue 7% smaller cut one cycle's a hundredfold, and giving fragments that differ only in H their own sizes, in place of one, moved some onsets by over 200 K, in several functionals alike. Growth counts as the film's where it's near its composition, the precursor doesn't go on depositing with its residues, and no one foreign solid stays favoured, with over one atom a nm² of its foreign elements on the face, through all the doses (in unlimited growth, the precursor's) of the last cycle, or of most of the last ones where they swing. One usually is after some dose, so a real film may be impure. Growth doesn't count as self-limited where a longer dose of the precursor, or of a co-reactant with Al or Zn, was found to raise the deposit steeply, to several layers. All four functionals put every checked deposition from a halide, a carbonyl or RuO4 too far uphill, by about half of its enthalpy's mean size, so a lack of growth, or etching, may be false even where they agree. This model missed our pass mark against published processes (70% of each outcome right, and temperatures within 50 K, better than guessing their median and 75% in order). So did an earlier version, whose cases guided its changes. It ran at its own doses, on flat faces, and is fitted to no case, but wasn't built blind to any. Growth counted, self-limited or not, at any temperature that the paper tried, unless one foreign solid stayed favoured. The figures are rev-vdW-DF2's. Its new cases are too few for a pass. Of 6 processes that grew the metal, it grew it in 3, but all of those are just old cases with one more dose. In 6 that grew an oxide or a nitride, it grew no metal, but nothing else either. For 7 precursors, its temperatures of decomposition were a mean 219 K from the published ones (42% of the absolute temperature; +162 K with its sign), or 120 K (23%; +40 K) if their carbon can become graphite, against 85 K for guessing their median. Many of the published ones are only upper bounds, and one is disputed. On the old cases, which are no test of the changes, it grew the metal in 19 of the 24 that did (RPBE in 4, and rev-vdW-DF2 in 2 if every adsorbate crowds every other), and wrongly in 3 of the 11 that didn't. It was off by 78 K (16%; +58 K) in 18 lowest reported temperatures of growth, against 47 K for guessing, and by 267 K (50%; +255 K) in 8 of decomposition, or 126 K (24%; +37 K) with graphite, against 86 K. Temperatures outside 50 to 650 °C count as those ends, and without graphite 9 of the 15 precursors didn't decompose below 650 °C. Most of the processes that grew the metal burn the ligands of Ru, Rh or Ir, and none confirms the model's growth from a chloride, or of a silicide or an aluminide. The model also missed our pass mark on published processes for Co, Cu, Ni, Pt, W and four nitrides, with no silicide or aluminide among them. They were listed beforehand, but the model was then changed after runs on closely related cycles, and a few weren't calculated. In rev-vdW-DF2 it grew the metal in 13 of 15 that did (7 if every adsorbate crowds every other, and 4 in RPBE), though two of those were only a Cu precursor's own decomposition. The count stayed at 13 until more of nitrogen's steps were added, which made it 14, but that came after these results had been seen, so the gain is no test. It grew the metal in just 2 of 12 more that had been set aside as poorer tests. It grew a conducting nitride in 2 of 10 that did, and only from 450 °C. Of 28 that gave an oxide, another nitride or nothing, it wrongly grew the conductor in 11 (4 with that crowding), and nothing in 14. With O₂ or O₃ as the only co-reactant, all 12 processes of Co, Cu, Ni and W really gave oxides, but it gave the metal in 7. It was off by a mean 122 K (23% of the absolute temperature; +89 K with its sign) in 11 lowest reported temperatures of growth, most of all on the nitrides, against 79 K for guessing their median. In 11 temperatures of decomposition, many only bounds and none on Cu or Ni, it was off by 264 K (51%; +264 K), or 135 K (26%; +84 K) with graphite, against 66 K. Those figures count as 650 °C the 2 that didn't grow below that, and the 7 that didn't decompose (1 with graphite)."], "members": [{"member": "Mo(110)", "note": "None up to 923 K in RPBE. Perhaps lower in rev-vdW-DF2, r²SCAN+rVV10 and optB88-vdW. The precursor's carbon has no sink in the model's main runs, so any that stays shuts the face, and limits the growth by assumption. A lack of deposition by the precursor alone, or a window's upper end, is therefore no sign that it's stable. In the other limit, if its carbon can also become graphite with no barrier, which may be too easy, the precursor alone first goes on depositing at 550 °C in rev-vdW-DF2. Only bare C atoms and chains become graphite, so any other fragments can jam the face, and delay that by over 100 K. Near or below the simulated amounts of C*, DFT's layers rebuild the face or react, so their saturation is unsure, and a real face may go on reacting.", "rev-vdW-DF2": 323.0, "r²SCAN+rVV10": 323.0, "optB88-vdW": 323.0}, {"member": "β-Mo₂N(001)", "note": "None up to 923 K in RPBE. Perhaps lower in rev-vdW-DF2, r²SCAN+rVV10 and optB88-vdW. On a nitride the model has only some of the states through which a real cycle may run, and the metal has to lose its halogens and organic ligands before it joins the film. That can decide the outcome, so a lack of growth may be false. The precursor's carbon has no sink in the model's main runs, so any that stays shuts the face, and limits the growth by assumption. A lack of deposition by the precursor alone, or a window's upper end, is therefore no sign that it's stable. In the other limit, if its carbon can also become graphite with no barrier, which may be too easy, the precursor alone first goes on depositing at 425 °C in rev-vdW-DF2. Only bare C atoms and chains become graphite, so any other fragments can jam the face, and delay that by over 100 K. Near or below the simulated amounts of C*, DFT's layers rebuild the face or react, so their saturation is unsure, and a real face may go on reacting.", "rev-vdW-DF2": 323.0, "r²SCAN+rVV10": 323.0, "optB88-vdW": 323.0}], "agreement": {"margin": 25.0, "all methods": {"on_each_member's_sign": {"agree": 2, "disagree": 0}, "on_each_pair's_order": {"agree": 0, "disagree": 0, "too_close_to_tell": 1}}, "r²SCAN+rVV10 against rev-vdW-DF2": {"on_each_member's_sign": {"agree": 2, "disagree": 0}, "on_each_pair's_order": {"agree": 0, "disagree": 0, "too_close_to_tell": 1}, "mean_difference": 0.0, "mean_absolute_difference_as_percent_of_the_mean_size": 0.0, "mean_absolute_difference_in_changes_between_members_as_percent_of_their_mean_size": null}, "optB88-vdW against rev-vdW-DF2": {"on_each_member's_sign": {"agree": 2, "disagree": 0}, "on_each_pair's_order": {"agree": 0, "disagree": 0, "too_close_to_tell": 1}, "mean_difference": 0.0, "mean_absolute_difference_as_percent_of_the_mean_size": 0.0, "mean_absolute_difference_in_changes_between_members_as_percent_of_their_mean_size": null}}}, {"quantity": "the lowest temperature at which the precursor by itself goes on depositing if its carbon can also become graphite with no barrier, in K", "methods_and_checks": ["Our own mean-field simulations of thermal ALD on one face of the film, every 25 °C from 50 to 650 °C, with rate constants from plane-wave DFT: rev-vdW-DF2's structures and vibrations, and each functional's single points. Doses are 10 Pa of the precursor for 2 s and 100 Pa of each co-reactant for 10 s. optB88-vdW is close kin to rev-vdW-DF2, and RPBE has no dispersion, which can give a molecule a false barrier to landing. The model has only the film's own surface and buries free carbon only where a quantity says so, so it can miss the decomposition that ends a real window. It assumes that by-products never return, so that an uphill cycle can run, that a dose of Si or B limits itself, and that just one layer of a compound film can react in a cycle, and mixes freely. It also assumes that H and a co-reactant's own species don't crowd the precursor's, though in DFT's layers they do. Many windows rest on that, so a note gives rev-vdW-DF2's value with shared crowding where it differs. Each cycle has its own list of steps, whose choice can change a carbon-bearing precursor's growth hundreds of times, and decide whether there is any. A full layer can jam, since a step's products need their whole size in it, which can give a false lack of growth. Growth can be very sensitive to those sizes: making one residue 7% smaller cut one cycle's a hundredfold, and giving fragments that differ only in H their own sizes, in place of one, moved some onsets by over 200 K, in several functionals alike. Growth counts as the film's where it's near its composition, the precursor doesn't go on depositing with its residues, and no one foreign solid stays favoured, with over one atom a nm² of its foreign elements on the face, through all the doses (in unlimited growth, the precursor's) of the last cycle, or of most of the last ones where they swing. One usually is after some dose, so a real film may be impure. Growth doesn't count as self-limited where a longer dose of the precursor, or of a co-reactant with Al or Zn, was found to raise the deposit steeply, to several layers. All four functionals put every checked deposition from a halide, a carbonyl or RuO4 too far uphill, by about half of its enthalpy's mean size, so a lack of growth, or etching, may be false even where they agree. This model missed our pass mark against published processes (70% of each outcome right, and temperatures within 50 K, better than guessing their median and 75% in order). So did an earlier version, whose cases guided its changes. It ran at its own doses, on flat faces, and is fitted to no case, but wasn't built blind to any. Growth counted, self-limited or not, at any temperature that the paper tried, unless one foreign solid stayed favoured. The figures are rev-vdW-DF2's. Its new cases are too few for a pass. Of 6 processes that grew the metal, it grew it in 3, but all of those are just old cases with one more dose. In 6 that grew an oxide or a nitride, it grew no metal, but nothing else either. For 7 precursors, its temperatures of decomposition were a mean 219 K from the published ones (42% of the absolute temperature; +162 K with its sign), or 120 K (23%; +40 K) if their carbon can become graphite, against 85 K for guessing their median. Many of the published ones are only upper bounds, and one is disputed. On the old cases, which are no test of the changes, it grew the metal in 19 of the 24 that did (RPBE in 4, and rev-vdW-DF2 in 2 if every adsorbate crowds every other), and wrongly in 3 of the 11 that didn't. It was off by 78 K (16%; +58 K) in 18 lowest reported temperatures of growth, against 47 K for guessing, and by 267 K (50%; +255 K) in 8 of decomposition, or 126 K (24%; +37 K) with graphite, against 86 K. Temperatures outside 50 to 650 °C count as those ends, and without graphite 9 of the 15 precursors didn't decompose below 650 °C. Most of the processes that grew the metal burn the ligands of Ru, Rh or Ir, and none confirms the model's growth from a chloride, or of a silicide or an aluminide. The model also missed our pass mark on published processes for Co, Cu, Ni, Pt, W and four nitrides, with no silicide or aluminide among them. They were listed beforehand, but the model was then changed after runs on closely related cycles, and a few weren't calculated. In rev-vdW-DF2 it grew the metal in 13 of 15 that did (7 if every adsorbate crowds every other, and 4 in RPBE), though two of those were only a Cu precursor's own decomposition. The count stayed at 13 until more of nitrogen's steps were added, which made it 14, but that came after these results had been seen, so the gain is no test. It grew the metal in just 2 of 12 more that had been set aside as poorer tests. It grew a conducting nitride in 2 of 10 that did, and only from 450 °C. Of 28 that gave an oxide, another nitride or nothing, it wrongly grew the conductor in 11 (4 with that crowding), and nothing in 14. With O₂ or O₃ as the only co-reactant, all 12 processes of Co, Cu, Ni and W really gave oxides, but it gave the metal in 7. It was off by a mean 122 K (23% of the absolute temperature; +89 K with its sign) in 11 lowest reported temperatures of growth, most of all on the nitrides, against 79 K for guessing their median. In 11 temperatures of decomposition, many only bounds and none on Cu or Ni, it was off by 264 K (51%; +264 K), or 135 K (26%; +84 K) with graphite, against 66 K. Those figures count as 650 °C the 2 that didn't grow below that, and the 7 that didn't decompose (1 with graphite)."], "members": [{"member": "Mo(110)", "note": "No temperature can be given in RPBE. The precursor's carbon has no sink in the model's main runs, so any that stays shuts the face, and limits the growth by assumption. A lack of deposition by the precursor alone, or a window's upper end, is therefore no sign that it's stable. In the other limit, if its carbon can also become graphite with no barrier, which may be too easy, the precursor alone first goes on depositing at 550 °C in rev-vdW-DF2. Only bare C atoms and chains become graphite, so any other fragments can jam the face, and delay that by over 100 K. Near or below the simulated amounts of C*, DFT's layers rebuild the face or react, so their saturation is unsure, and a real face may go on reacting.", "rev-vdW-DF2": 823.0, "r²SCAN+rVV10": 873.0, "optB88-vdW": 823.0}, {"member": "β-Mo₂N(001)", "note": "No temperature can be given in RPBE. With shared crowding, 873 K. On a nitride the model has only some of the states through which a real cycle may run, and the metal has to lose its halogens and organic ligands before it joins the film. That can decide the outcome, so a lack of growth may be false. The precursor's carbon has no sink in the model's main runs, so any that stays shuts the face, and limits the growth by assumption. A lack of deposition by the precursor alone, or a window's upper end, is therefore no sign that it's stable. In the other limit, if its carbon can also become graphite with no barrier, which may be too easy, the precursor alone first goes on depositing at 425 °C in rev-vdW-DF2. Only bare C atoms and chains become graphite, so any other fragments can jam the face, and delay that by over 100 K. Near or below the simulated amounts of C*, DFT's layers rebuild the face or react, so their saturation is unsure, and a real face may go on reacting.", "rev-vdW-DF2": 698.0, "r²SCAN+rVV10": 723.0, "optB88-vdW": 698.0}], "agreement": {"margin": 25.0, "all methods": {"on_each_member's_sign": {"agree": 2, "disagree": 0}, "on_each_pair's_order": {"agree": 1, "disagree": 0}}, "r²SCAN+rVV10 against rev-vdW-DF2": {"on_each_member's_sign": {"agree": 2, "disagree": 0}, "on_each_pair's_order": {"agree": 1, "disagree": 0}, "mean_difference": 37.5, "mean_absolute_difference_as_percent_of_the_mean_size": 4.9, "mean_absolute_difference_in_changes_between_members_as_percent_of_their_mean_size": 20.0}, "optB88-vdW against rev-vdW-DF2": {"on_each_member's_sign": {"agree": 2, "disagree": 0}, "on_each_pair's_order": {"agree": 1, "disagree": 0}, "mean_difference": 0.0, "mean_absolute_difference_as_percent_of_the_mean_size": 0.0, "mean_absolute_difference_in_changes_between_members_as_percent_of_their_mean_size": 0.0}}}, {"quantity": "the width of the film's window of self-limited growth up to 400 °C, in K (25 for each temperature in it)", "methods_and_checks": ["Our own mean-field simulations of thermal ALD on one face of the film, every 25 °C from 50 to 650 °C, with rate constants from plane-wave DFT: rev-vdW-DF2's structures and vibrations, and each functional's single points. Doses are 10 Pa of the precursor for 2 s and 100 Pa of each co-reactant for 10 s. optB88-vdW is close kin to rev-vdW-DF2, and RPBE has no dispersion, which can give a molecule a false barrier to landing. The model has only the film's own surface and buries free carbon only where a quantity says so, so it can miss the decomposition that ends a real window. It assumes that by-products never return, so that an uphill cycle can run, that a dose of Si or B limits itself, and that just one layer of a compound film can react in a cycle, and mixes freely. It also assumes that H and a co-reactant's own species don't crowd the precursor's, though in DFT's layers they do. Many windows rest on that, so a note gives rev-vdW-DF2's value with shared crowding where it differs. Each cycle has its own list of steps, whose choice can change a carbon-bearing precursor's growth hundreds of times, and decide whether there is any. A full layer can jam, since a step's products need their whole size in it, which can give a false lack of growth. Growth can be very sensitive to those sizes: making one residue 7% smaller cut one cycle's a hundredfold, and giving fragments that differ only in H their own sizes, in place of one, moved some onsets by over 200 K, in several functionals alike. Growth counts as the film's where it's near its composition, the precursor doesn't go on depositing with its residues, and no one foreign solid stays favoured, with over one atom a nm² of its foreign elements on the face, through all the doses (in unlimited growth, the precursor's) of the last cycle, or of most of the last ones where they swing. One usually is after some dose, so a real film may be impure. Growth doesn't count as self-limited where a longer dose of the precursor, or of a co-reactant with Al or Zn, was found to raise the deposit steeply, to several layers. All four functionals put every checked deposition from a halide, a carbonyl or RuO4 too far uphill, by about half of its enthalpy's mean size, so a lack of growth, or etching, may be false even where they agree. This model missed our pass mark against published processes (70% of each outcome right, and temperatures within 50 K, better than guessing their median and 75% in order). So did an earlier version, whose cases guided its changes. It ran at its own doses, on flat faces, and is fitted to no case, but wasn't built blind to any. Growth counted, self-limited or not, at any temperature that the paper tried, unless one foreign solid stayed favoured. The figures are rev-vdW-DF2's. Its new cases are too few for a pass. Of 6 processes that grew the metal, it grew it in 3, but all of those are just old cases with one more dose. In 6 that grew an oxide or a nitride, it grew no metal, but nothing else either. For 7 precursors, its temperatures of decomposition were a mean 219 K from the published ones (42% of the absolute temperature; +162 K with its sign), or 120 K (23%; +40 K) if their carbon can become graphite, against 85 K for guessing their median. Many of the published ones are only upper bounds, and one is disputed. On the old cases, which are no test of the changes, it grew the metal in 19 of the 24 that did (RPBE in 4, and rev-vdW-DF2 in 2 if every adsorbate crowds every other), and wrongly in 3 of the 11 that didn't. It was off by 78 K (16%; +58 K) in 18 lowest reported temperatures of growth, against 47 K for guessing, and by 267 K (50%; +255 K) in 8 of decomposition, or 126 K (24%; +37 K) with graphite, against 86 K. Temperatures outside 50 to 650 °C count as those ends, and without graphite 9 of the 15 precursors didn't decompose below 650 °C. Most of the processes that grew the metal burn the ligands of Ru, Rh or Ir, and none confirms the model's growth from a chloride, or of a silicide or an aluminide. The model also missed our pass mark on published processes for Co, Cu, Ni, Pt, W and four nitrides, with no silicide or aluminide among them. They were listed beforehand, but the model was then changed after runs on closely related cycles, and a few weren't calculated. In rev-vdW-DF2 it grew the metal in 13 of 15 that did (7 if every adsorbate crowds every other, and 4 in RPBE), though two of those were only a Cu precursor's own decomposition. The count stayed at 13 until more of nitrogen's steps were added, which made it 14, but that came after these results had been seen, so the gain is no test. It grew the metal in just 2 of 12 more that had been set aside as poorer tests. It grew a conducting nitride in 2 of 10 that did, and only from 450 °C. Of 28 that gave an oxide, another nitride or nothing, it wrongly grew the conductor in 11 (4 with that crowding), and nothing in 14. With O₂ or O₃ as the only co-reactant, all 12 processes of Co, Cu, Ni and W really gave oxides, but it gave the metal in 7. It was off by a mean 122 K (23% of the absolute temperature; +89 K with its sign) in 11 lowest reported temperatures of growth, most of all on the nitrides, against 79 K for guessing their median. In 11 temperatures of decomposition, many only bounds and none on Cu or Ni, it was off by 264 K (51%; +264 K), or 135 K (26%; +84 K) with graphite, against 66 K. Those figures count as 650 °C the 2 that didn't grow below that, and the 7 that didn't decompose (1 with graphite)."], "members": [{"member": "Mo(110)", "note": "The precursor's carbon has no sink in the model's main runs, so any that stays shuts the face, and limits the growth by assumption. A lack of deposition by the precursor alone, or a window's upper end, is therefore no sign that it's stable. In the other limit, if its carbon can also become graphite with no barrier, which may be too easy, the precursor alone first goes on depositing at 550 °C in rev-vdW-DF2. Only bare C atoms and chains become graphite, so any other fragments can jam the face, and delay that by over 100 K. Near or below the simulated amounts of C*, DFT's layers rebuild the face or react, so their saturation is unsure, and a real face may go on reacting.", "rev-vdW-DF2": 0.0, "r²SCAN+rVV10": 0.0, "optB88-vdW": 0.0, "RPBE": 0.0}, {"member": "β-Mo₂N(001)", "note": "On a nitride the model has only some of the states through which a real cycle may run, and the metal has to lose its halogens and organic ligands before it joins the film. That can decide the outcome, so a lack of growth may be false. The precursor's carbon has no sink in the model's main runs, so any that stays shuts the face, and limits the growth by assumption. A lack of deposition by the precursor alone, or a window's upper end, is therefore no sign that it's stable. In the other limit, if its carbon can also become graphite with no barrier, which may be too easy, the precursor alone first goes on depositing at 425 °C in rev-vdW-DF2. Only bare C atoms and chains become graphite, so any other fragments can jam the face, and delay that by over 100 K. Near or below the simulated amounts of C*, DFT's layers rebuild the face or react, so their saturation is unsure, and a real face may go on reacting.", "rev-vdW-DF2": 0.0, "r²SCAN+rVV10": 0.0, "optB88-vdW": 0.0, "RPBE": 0.0}], "agreement": {"margin": 25.0, "all methods but RPBE": {"on_each_member's_sign": {"agree": 0, "disagree": 0, "too_close_to_tell": 2}, "on_each_pair's_order": {"agree": 0, "disagree": 0, "too_close_to_tell": 1}}, "all methods": {"on_each_member's_sign": {"agree": 0, "disagree": 0, "too_close_to_tell": 2}, "on_each_pair's_order": {"agree": 0, "disagree": 0, "too_close_to_tell": 1}}, "r²SCAN+rVV10 against rev-vdW-DF2": {"on_each_member's_sign": {"agree": 0, "disagree": 0, "too_close_to_tell": 2}, "on_each_pair's_order": {"agree": 0, "disagree": 0, "too_close_to_tell": 1}, "mean_difference": 0.0, "mean_absolute_difference_as_percent_of_the_mean_size": null, "mean_absolute_difference_in_changes_between_members_as_percent_of_their_mean_size": null}, "optB88-vdW against rev-vdW-DF2": {"on_each_member's_sign": {"agree": 0, "disagree": 0, "too_close_to_tell": 2}, "on_each_pair's_order": {"agree": 0, "disagree": 0, "too_close_to_tell": 1}, "mean_difference": 0.0, "mean_absolute_difference_as_percent_of_the_mean_size": null, "mean_absolute_difference_in_changes_between_members_as_percent_of_their_mean_size": null}, "RPBE against rev-vdW-DF2": {"on_each_member's_sign": {"agree": 0, "disagree": 0, "too_close_to_tell": 2}, "on_each_pair's_order": {"agree": 0, "disagree": 0, "too_close_to_tell": 1}, "mean_difference": 0.0, "mean_absolute_difference_as_percent_of_the_mean_size": null, "mean_absolute_difference_in_changes_between_members_as_percent_of_their_mean_size": null}}}]}